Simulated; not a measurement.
{"material": "Cmcm Nb₂B₃(010) on Pm-3m SrTiO₃(110)", "family": "metals on semiconductors and insulators", "design": {"substrate": "SrTiO3", "film": "Nb2B3", "fit": 1}, "method": "One abrupt interface between two stoichiometric slabs in vacuum, at 0 K, with the film strained to the substrate. Each crystal was relaxed beforehand in r²SCAN+rVV10 in VASP. The learned potential PET-MAD ranked its faces and endings, and with D3 chose the arrangement, and but for a ferromagnet set the film's thinning and inner displacements and each slab's far face, which DFT holds as they are. r²SCAN+rVV10 in our DFT code (PAW, 480 eV, dipole correction) relaxed up to 6 Å on each side of the interface, and the same atoms of each slab alone, for up to three pairs of endings. The values are those of the pair with the highest work of separation less what its two cuts cost in the potential. Band edges are those of the unstrained bulk crystals in HSE06, plus any spin–orbit shift from r²SCAN in VASP, lined up by the atoms' potentials in each slab's middle, and followed to the interface along any field there.", "check_against_measurements": {"summary": "The barriers were compared with published measurements on 249 pairs, whatever face was measured and with a pair's two barriers related by its measured gap, and were 0.45 eV off for electrons and 0.53 for holes (root mean square), with the largest misses on wide gaps. Their differences between two substrates under one metal beat predicting none, though for electrons only narrowly without the gaps of over 5 eV, but those between two metals on one substrate didn't: they were 0.44 eV off against 0.38, though 70% of those measured at 0.2 eV or more had the right sign. The works were compared with those of 62 pairs, mostly from liquid drops on ceramics or glass and then raised by 28% (the median by which the solid metals' calculated surface energies exceed their liquids' measured surface tensions), and were 0.76 J/m² too high on average, most of all on nitrides, SiC and diamond, and their differences were worse than predicting none (1.04 against 0.54 J/m²). The dipole is unchecked. Where two metals' barriers were calculated to differ by 0.65 eV or more, the measured difference was typically a third of that, so a ranking of metals is the calculation's, and may not hold in real contacts. The 25 electron barriers that were calculated at 0.6 eV or less, with 1.5 eV or more for holes, were 0.5 eV too low on average. About a fifth of the library was added after this comparison: most of its magnets, ordered alloys and semimetals, every crystal of over 24 atoms, and those with Pr, Nd or a noble gas. Eleven electron barriers with those metals, seven of them Cr's, were then 0.77 eV off, or 0.43 without Cr on BN, which was 2.2 eV too low. Three more were stopped unfinished.", "properties": {"electron barrier": {"bar": "missed, with an error in a change of substrate of 0.63 eV, against a bar of 0.40 and 1.31 for predicting no change", "least_change_taken_as_resolved": "0.65 eV"}, "hole barrier": {"bar": "missed, with an error in a change of substrate of 0.80 eV, against a bar of 0.40 and 1.71 for predicting no change", "least_change_taken_as_resolved": "0.8 eV"}}, "failed": {"a barrier's change between two metals on one substrate": "an error of 0.44 eV, against a bar of 0.40 and 0.38 for predicting no change", "work of separation": "an error in a change of 1.04 J/m², against a bar of 0.45 and 0.54 for predicting no change"}}, "known_limit": "An outer plane is only partly filled on SrTiO₃(110) (which keeps O of a plane of O₂). Such a face's bare levels may be far from a real surface's, and so may the line-up where the crystals hardly bond. Against measurements of liquid metals on crystals with a gap, this method's works of separation did worse than predicting no change. They are those of ideal, clean faces, and can be many times the measured ones, above all on diamond, SiC and nitrides.", "warnings": ["Nothing tests whether the two crystals would react, or whether this interface could be grown. Other faces, endings or oxygen contents can give very different values."], "caution": "Some of these results are doubtful; see the notes after them.", "substrate": {"formula": "SrTiO3", "space_group": "Pm-3m", "lattice_lengths_A": [3.902, 3.902, 3.902], "face": "(110)", "cells_in_the_ending": 1, "outer_planes_before_relaxing": "O, SrTiO at 1.4 Å, O₂ at 2.8 Å", "hse06_gap_eV": 3.34, "spin_orbit_coupling_included": true, "bare_ionisation_energy_eV": 7.16, "bare_electron_affinity_eV": 3.83}, "film": {"formula": "Nb2B3", "space_group": "Cmcm", "lattice_lengths_A": [3.302, 19.476, 3.123], "face": "(010)", "cells_in_the_ending": 1, "outer_planes_before_relaxing": "Nb, B at 0.7 Å, B at 1.7 Å, Nb at 2.6 Å", "bare_work_function_eV": 3.98}, "fit": "6 cells of Nb₂B₃(010) on 3 of SrTiO₃(110), with [100] along [1-11], in 64.6 Å² and 225 atoms; the film is strained by +2.4% and +2.0% in the plane and −0.9% along its normal", "values": {"electron_barrier_eV": 0.14, "hole_barrier_eV": 3.2, "work_of_separation_J_per_m2": 2.31, "shortest_distance_across_A": 1.94, "interface_dipole_eV": 0.01}, "standard_errors": {"electron_barrier_eV": 0.2, "hole_barrier_eV": 0.2}, "definitions": {"electron_barrier_eV": "The substrate's conduction edge less the Fermi level.", "hole_barrier_eV": "The Fermi level less the substrate's valence edge.", "work_of_separation_J_per_m2": "The energy to part the interface into two relaxed slabs, with the film still strained.", "shortest_distance_across_A": "The shortest distance between an atom of the substrate and one of the film.", "interface_dipole_eV": "How far joining raises the film's levels against the substrate's, from where a common vacuum level puts them.", "standard_errors": "Rough allowances for tied endings, a field in a slab or charge in r²SCAN's bands. They aren't statistical, and leave out the method's own error."}, "search": ["the learned potential PET-MAD, with D3's dispersion, relaxed 32 placings, and has a work of separation of 2.48 J/m² for this one", "SrTiO₃ ends, before relaxing and in one cell of its face, in O, SrTiO at 1.4 Å, O₂ at 2.8 Å", "Nb₂B₃ ends, before relaxing and in one cell of its face, in Nb, B at 0.7 Å, B at 1.7 Å, Nb at 2.6 Å"], "other_endings": [], "bonding": "shortest distance across 1.94 Å (Nb–O, the film's atom first); contacts within 1.17 times their covalent radii and 0.7 Å of both atoms' shortest: Nb–O 10.8 per nm² at 1.94–2.38 Å", "structure": {"cell_A": [[3.902, 5.518, 0.0], [-7.804, 5.518, 0.0], [0.0, 0.0, 51.2]], "symbols": "O Sr Ti O O O Sr Ti O O O Sr Ti O O O Sr Ti O O O Sr Ti O O O Sr Ti O O O Sr Ti O O O Sr Ti O O O Sr Ti O O O Sr Ti O O O Sr Ti O O O Sr Ti O O O Sr Ti O O O Sr Ti O O O Sr Ti O O O Sr Ti O O O Sr Ti O O O Sr Ti O O O Sr Ti O O O Sr Ti O O O Sr Ti O O Nb B B Nb B B Nb B B Nb Nb B B Nb B B Nb B B Nb Nb B B Nb B B Nb B B Nb Nb B B Nb B B Nb B B Nb Nb B B Nb B B Nb B B Nb Nb B B Nb B B Nb B B Nb Nb B B Nb B B Nb B B Nb Nb B B Nb B B Nb B B Nb Nb B B Nb B B Nb B B Nb Nb B B Nb B B Nb B B Nb Nb B B Nb B B Nb B B Nb Nb B B Nb B B Nb B B Nb", "substrate_atoms": 105, "positions_from_the_learned_potential_A": [[-5.85, 4.44, 6.77], [-3.9, 5.59, 7.85], [-1.95, 8.55, 7.8], [-3.9, 8.12, 7.68], [-1.95, 6.72, 9.09], [-1.95, 9.48, 9.35], [-3.9, 8.31, 10.62], [-1.95, 5.58, 10.58], [-3.9, 5.5, 10.58], [-5.85, 4.14, 11.97], [-1.95, 6.9, 11.97], [-3.9, 5.52, 13.35], [-1.95, 8.28, 13.35], [-3.9, 8.28, 13.35], [-1.95, 6.9, 14.73], [-5.85, 4.14, 14.73], [-3.9, 8.28, 16.11], [-1.95, 5.52, 16.11], [-3.9, 5.52, 16.11], [-5.85, 4.14, 17.49], [-1.95, 6.9, 17.49], [-3.9, 5.52, 18.87], [-1.95, 8.28, 18.87], [-3.9, 8.28, 18.87], [-1.96, 6.96, 20.35], [-5.82, 4.2, 20.2], [-3.9, 8.23, 21.59], [-1.95, 5.51, 21.62], [-3.88, 5.53, 21.74], [-2.0, 9.51, 22.87], [-1.95, 6.94, 23.3], [-3.8, 5.54, 24.32], [-1.89, 8.31, 24.7], [-4.01, 8.17, 24.88], [-5.86, 4.65, 25.26], [1.95, 4.44, 6.77], [0.0, 0.07, 7.85], [1.95, 3.03, 7.8], [0.0, 2.6, 7.68], [-5.85, 6.72, 9.09], [1.95, 3.96, 9.35], [0.0, 2.79, 10.62], [-5.85, 5.58, 10.58], [-3.9, 11.02, 10.58], [1.95, 4.14, 11.97], [-5.85, 6.9, 11.97], [0.0, 0.0, 13.35], [1.95, 2.76, 13.35], [0.0, 2.76, 13.35], [-5.85, 6.9, 14.73], [1.95, 4.14, 14.73], [0.0, 2.76, 16.11], [-5.85, 5.52, 16.11], [0.0, 0.0, 16.11], [1.95, 4.14, 17.49], [-5.85, 6.9, 17.49], [0.0, 0.0, 18.87], [1.95, 2.76, 18.87], [0.0, 2.76, 18.87], [-5.84, 6.96, 20.34], [1.91, 4.22, 20.21], [0.03, 2.71, 21.52], [-5.87, 5.42, 21.68], [3.88, 5.51, 21.64], [1.94, 3.9, 22.9], [-5.93, 6.79, 23.21], [-4.02, 10.83, 24.22], [1.87, 2.7, 24.44], [-0.09, 2.19, 25.07], [1.62, 4.42, 25.29], [-1.95, 4.44, 6.77], [0.0, 5.59, 7.85], [-1.95, 3.03, 7.8], [0.0, 8.12, 7.68], [1.95, 6.72, 9.09], [-1.95, 3.96, 9.35], [-3.9, 2.79, 10.62], [1.95, 5.58, 10.58], [0.0, 5.5, 10.58], [-1.95, 4.14, 11.97], [-1.95, 1.38, 11.97], [0.0, 5.52, 13.35], [-1.95, 2.76, 13.35], [-3.9, 2.76, 13.35], [-1.95, 1.38, 14.73], [-1.95, 4.14, 14.73], [-3.9, 2.76, 16.11], [1.95, 5.52, 16.11], [0.0, 5.52, 16.11], [-1.95, 4.14, 17.49], [-1.95, 1.38, 17.49], [0.0, 5.52, 18.87], [-1.95, 2.76, 18.87], [-3.9, 2.76, 18.87], [-1.94, 1.43, 20.33], [-1.95, 4.2, 20.26], [-3.92, 2.78, 21.59], [1.94, 5.5, 21.58], [0.01, 5.6, 21.66], [-1.81, 4.09, 22.99], [1.96, 6.87, 23.18], [-0.01, 5.7, 24.18], [-1.83, 2.82, 24.44], [-3.78, 2.81, 24.8], [-1.88, 4.54, 25.57], [-3.56, 5.58, 44.43], [-3.88, 7.88, 43.76], [-2.58, 6.96, 42.82], [-4.86, 6.5, 41.92], [-2.58, 6.96, 41.04], [-3.88, 7.88, 40.15], [-3.56, 5.58, 39.28], [-3.88, 7.88, 38.38], [-2.58, 6.96, 37.41], [-4.86, 6.5, 36.71], [-2.58, 6.96, 34.86], [-4.86, 6.5, 34.16], [-3.56, 5.58, 33.2], [-3.88, 7.88, 32.29], [-3.56, 5.58, 31.42], [-4.86, 6.5, 30.53], [-4.53, 4.18, 29.63], [-4.86, 6.53, 28.74], [-3.61, 5.58, 27.83], [-5.86, 5.1, 27.13], [-1.61, 8.34, 44.43], [-5.84, 5.12, 43.76], [-4.53, 4.2, 42.82], [-2.91, 9.26, 41.92], [-4.54, 4.2, 41.04], [-5.84, 5.12, 40.15], [-1.61, 8.34, 39.28], [-5.83, 5.12, 38.38], [-4.53, 4.2, 37.41], [-2.91, 9.26, 36.71], [-4.53, 4.2, 34.86], [-2.91, 9.26, 34.16], [-1.61, 8.34, 33.2], [-5.83, 5.12, 32.29], [-1.61, 8.34, 31.42], [-2.91, 9.26, 30.53], [-2.58, 6.96, 29.63], [-2.92, 9.24, 28.73], [-1.6, 8.31, 27.8], [-3.87, 7.88, 27.03], [-6.16, 7.42, 44.43], [1.32, 4.2, 43.76], [-5.18, 8.8, 42.82], [0.34, 2.82, 41.92], [-5.19, 8.8, 41.04], [1.32, 4.2, 40.15], [-6.16, 7.42, 39.28], [1.32, 4.2, 38.38], [-5.18, 8.8, 37.41], [0.34, 2.82, 36.71], [-5.18, 8.8, 34.86], [0.34, 2.82, 34.16], [-6.16, 7.42, 33.2], [1.32, 4.2, 32.29], [-6.16, 7.42, 31.43], [0.34, 2.82, 30.56], [-7.14, 6.05, 29.67], [0.36, 2.8, 28.8], [-6.14, 7.43, 27.83], [-0.6, 1.58, 27.08], [-4.21, 10.18, 44.43], [-0.63, 1.44, 43.76], [-7.14, 6.04, 42.82], [2.3, 5.58, 41.92], [-7.14, 6.04, 41.04], [-0.63, 1.44, 40.15], [-4.21, 10.18, 39.28], [-0.63, 1.44, 38.38], [-7.14, 6.04, 37.41], [2.29, 5.58, 36.71], [-7.14, 6.04, 34.86], [2.29, 5.58, 34.16], [-4.21, 10.18, 33.2], [-0.63, 1.44, 32.29], [-4.21, 10.18, 31.42], [2.29, 5.59, 30.54], [-5.17, 8.81, 29.67], [2.31, 5.62, 28.74], [-4.21, 10.21, 27.82], [1.34, 4.23, 27.17], [-0.96, 3.74, 44.43], [-1.28, 6.04, 43.76], [0.02, 5.12, 42.82], [-2.26, 4.66, 41.92], [0.02, 5.12, 41.04], [-1.28, 6.04, 40.15], [-0.96, 3.74, 39.28], [-1.28, 6.04, 38.38], [0.02, 5.12, 37.41], [-2.26, 4.66, 36.71], [0.02, 5.12, 34.86], [-2.26, 4.66, 34.16], [-0.96, 3.74, 33.2], [-1.28, 6.04, 32.29], [-0.96, 3.74, 31.42], [-2.27, 4.66, 30.54], [-1.95, 2.36, 29.65], [-2.28, 4.65, 28.75], [-0.92, 3.73, 27.96], [-3.13, 3.26, 26.96], [0.99, 6.5, 44.43], [-3.23, 3.28, 43.76], [-1.93, 2.36, 42.82], [-0.31, 7.42, 41.92], [-1.93, 2.36, 41.04], [-3.23, 3.28, 40.15], [0.99, 6.5, 39.28], [-3.23, 3.28, 38.38], [-1.93, 2.36, 37.41], [-0.31, 7.42, 36.71], [-1.93, 2.36, 34.86], [-0.31, 7.42, 34.16], [0.99, 6.5, 33.2], [-3.23, 3.28, 32.29], [0.99, 6.51, 31.43], [-0.31, 7.42, 30.52], [0.02, 5.14, 29.68], [-0.31, 7.41, 28.71], [0.97, 6.51, 27.8], [-1.4, 5.95, 27.08]], "relaxed_positions_A": [[-5.85, 4.44, 6.77], [-3.9, 5.59, 7.85], [-1.95, 8.55, 7.8], [-3.9, 8.12, 7.68], [-1.95, 6.72, 9.09], [-1.95, 9.48, 9.35], [-3.9, 8.31, 10.62], [-1.95, 5.58, 10.58], [-3.9, 5.5, 10.58], [-5.85, 4.14, 11.97], [-1.95, 6.9, 11.97], [-3.9, 5.52, 13.35], [-1.95, 8.28, 13.35], [-3.9, 8.28, 13.35], [-1.95, 6.9, 14.73], [-5.85, 4.14, 14.73], [-3.9, 8.28, 16.11], [-1.95, 5.52, 16.11], [-3.9, 5.52, 16.11], [-5.85, 4.14, 17.49], [-1.95, 6.9, 17.49], [-3.9, 5.52, 18.87], [-1.95, 8.28, 18.87], [-3.9, 8.28, 18.87], [-1.96, 6.95, 20.33], [-5.84, 4.2, 20.21], [-3.9, 8.23, 21.6], [-1.94, 5.55, 21.62], [-3.88, 5.49, 21.72], [-2.04, 9.5, 22.88], [-1.93, 6.91, 23.19], [-3.79, 5.58, 24.28], [-1.89, 8.39, 24.68], [-3.97, 8.21, 24.82], [-5.81, 4.7, 25.23], [1.95, 4.44, 6.77], [0.0, 0.07, 7.85], [1.95, 3.03, 7.8], [0.0, 2.6, 7.68], [-5.85, 6.72, 9.09], [1.95, 3.96, 9.35], [0.0, 2.79, 10.62], [-5.85, 5.58, 10.58], [-3.9, 11.02, 10.58], [1.95, 4.14, 11.97], [-5.85, 6.9, 11.97], [0.0, 0.0, 13.35], [1.95, 2.76, 13.35], [0.0, 2.76, 13.35], [-5.85, 6.9, 14.73], [1.95, 4.14, 14.73], [0.0, 2.76, 16.11], [-5.85, 5.52, 16.11], [0.0, 0.0, 16.11], [1.95, 4.14, 17.49], [-5.85, 6.9, 17.49], [0.0, 0.0, 18.87], [1.95, 2.76, 18.87], [0.0, 2.76, 18.87], [-5.84, 6.95, 20.34], [1.93, 4.21, 20.2], [0.02, 2.72, 21.52], [-5.87, 5.44, 21.67], [3.88, 5.53, 21.64], [1.94, 3.92, 22.89], [-5.9, 6.8, 23.21], [-4.01, 10.84, 24.19], [1.9, 2.7, 24.48], [-0.11, 2.22, 25.01], [1.65, 4.42, 25.27], [-1.95, 4.44, 6.77], [0.0, 5.59, 7.85], [-1.95, 3.03, 7.8], [0.0, 8.12, 7.68], [1.95, 6.72, 9.09], [-1.95, 3.96, 9.35], [-3.9, 2.79, 10.62], [1.95, 5.58, 10.58], [0.0, 5.5, 10.58], [-1.95, 4.14, 11.97], [-1.95, 1.38, 11.97], [0.0, 5.52, 13.35], [-1.95, 2.76, 13.35], [-3.9, 2.76, 13.35], [-1.95, 1.38, 14.73], [-1.95, 4.14, 14.73], [-3.9, 2.76, 16.11], [1.95, 5.52, 16.11], [0.0, 5.52, 16.11], [-1.95, 4.14, 17.49], [-1.95, 1.38, 17.49], [0.0, 5.52, 18.87], [-1.95, 2.76, 18.87], [-3.9, 2.76, 18.87], [-1.95, 1.43, 20.33], [-1.95, 4.19, 20.25], [-3.92, 2.78, 21.6], [1.94, 5.48, 21.59], [0.0, 5.56, 21.64], [-1.78, 4.04, 22.99], [1.92, 6.84, 23.2], [-0.05, 5.65, 24.17], [-1.87, 2.8, 24.42], [-3.82, 2.78, 24.79], [-1.96, 4.54, 25.56], [-3.54, 5.59, 44.47], [-3.87, 7.89, 43.79], [-2.57, 6.97, 42.86], [-4.84, 6.51, 41.96], [-2.57, 6.97, 41.07], [-3.87, 7.89, 40.19], [-3.54, 5.59, 39.32], [-3.87, 7.89, 38.42], [-2.57, 6.97, 37.45], [-4.84, 6.51, 36.75], [-2.57, 6.97, 34.9], [-4.84, 6.51, 34.2], [-3.54, 5.59, 33.23], [-3.87, 7.89, 32.33], [-3.55, 5.59, 31.45], [-4.84, 6.51, 30.57], [-4.51, 4.19, 29.66], [-4.85, 6.54, 28.75], [-3.6, 5.6, 27.85], [-5.83, 5.1, 27.14], [-1.59, 8.35, 44.47], [-5.82, 5.13, 43.79], [-4.52, 4.21, 42.86], [-2.89, 9.27, 41.96], [-4.52, 4.21, 41.07], [-5.82, 5.13, 40.19], [-1.59, 8.35, 39.32], [-5.82, 5.13, 38.42], [-4.52, 4.21, 37.45], [-2.89, 9.27, 36.75], [-4.52, 4.21, 34.9], [-2.89, 9.27, 34.2], [-1.59, 8.35, 33.23], [-5.82, 5.13, 32.33], [-1.59, 8.34, 31.44], [-2.89, 9.26, 30.56], [-2.57, 6.97, 29.66], [-2.9, 9.25, 28.74], [-1.58, 8.33, 27.81], [-3.86, 7.88, 27.04], [-6.14, 7.43, 44.47], [1.33, 4.21, 43.79], [-5.17, 8.81, 42.86], [0.36, 2.83, 41.96], [-5.17, 8.81, 41.07], [1.33, 4.21, 40.19], [-6.14, 7.43, 39.32], [1.34, 4.21, 38.42], [-5.17, 8.81, 37.45], [0.36, 2.83, 36.75], [-5.17, 8.81, 34.9], [0.36, 2.83, 34.2], [-6.14, 7.43, 33.23], [1.34, 4.21, 32.33], [-6.14, 7.43, 31.45], [0.36, 2.82, 30.59], [-7.13, 6.06, 29.69], [0.38, 2.81, 28.8], [-6.14, 7.43, 27.85], [-0.59, 1.59, 27.1], [-4.19, 10.19, 44.47], [-0.62, 1.45, 43.79], [-7.12, 6.05, 42.86], [2.31, 5.59, 41.96], [-7.12, 6.05, 41.07], [-0.62, 1.45, 40.19], [-4.19, 10.19, 39.32], [-0.62, 1.45, 38.42], [-7.12, 6.05, 37.45], [2.31, 5.59, 36.75], [-7.12, 6.05, 34.9], [2.31, 5.59, 34.2], [-4.19, 10.19, 33.23], [-0.62, 1.45, 32.33], [-4.19, 10.19, 31.45], [2.31, 5.6, 30.57], [-5.15, 8.82, 29.69], [2.32, 5.63, 28.74], [-4.18, 10.23, 27.85], [1.34, 4.23, 27.18], [-0.94, 3.75, 44.47], [-1.27, 6.05, 43.79], [0.03, 5.13, 42.86], [-2.24, 4.67, 41.96], [0.03, 5.13, 41.07], [-1.27, 6.05, 40.19], [-0.94, 3.75, 39.32], [-1.27, 6.05, 38.42], [0.03, 5.13, 37.45], [-2.24, 4.67, 36.75], [0.03, 5.13, 34.9], [-2.24, 4.67, 34.2], [-0.94, 3.75, 33.23], [-1.27, 6.05, 32.33], [-0.95, 3.75, 31.45], [-2.25, 4.67, 30.57], [-1.95, 2.36, 29.68], [-2.26, 4.67, 28.79], [-0.9, 3.74, 27.96], [-3.08, 3.33, 26.98], [1.01, 6.51, 44.47], [-3.22, 3.29, 43.79], [-1.92, 2.37, 42.86], [-0.29, 7.43, 41.96], [-1.92, 2.37, 41.07], [-3.22, 3.29, 40.19], [1.01, 6.51, 39.32], [-3.22, 3.29, 38.42], [-1.92, 2.37, 37.45], [-0.29, 7.43, 36.75], [-1.92, 2.37, 34.9], [-0.29, 7.43, 34.2], [1.01, 6.51, 33.23], [-3.22, 3.29, 32.33], [1.01, 6.52, 31.45], [-0.29, 7.44, 30.55], [0.05, 5.16, 29.71], [-0.3, 7.42, 28.71], [0.99, 6.52, 27.82], [-1.37, 5.92, 27.13]], "largest_force_eV_per_A": 0.056}, "notes_on_the_results": {"warnings": ["The Fermi level has reached r²SCAN's own conduction band, whose carriers hold it back, so the barriers are less sure. The edges are read just behind the relaxed atoms."]}, "run_times": ["structure search with the learned potential PET-MAD and D3 (225 atoms): 515 s on 16 vCPUs (AMD EPYC).", "r²SCAN+rVV10 potentials and edges of a bulk crystal in our DFT code (5 atoms): 4 s on 16 vCPUs (AMD EPYC).", "HSE06 band edges of a bulk crystal in our DFT code (5 atoms): 5 s on 16 vCPUs (Intel Xeon).", "r²SCAN+rVV10 relaxation of a slab in our DFT code, 3 runs (105 to 225 atoms): 84 to 1,170 s each on 16 vCPUs (AMD EPYC).", "r²SCAN+rVV10 single point of a slab in our DFT code (225 atoms): 346 s on 60 vCPUs (AMD EPYC).", "r²SCAN+rVV10 single point of a slab in our DFT code, 2 runs (105 to 120 atoms): 130 to 172 s each on 16 vCPUs (AMD EPYC)."]}